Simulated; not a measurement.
{"formula": "Ge2SiSe4", "space_group": "P2_1/c", "property": "orbital make-up of the electronic states", "method": {"name": "r²SCAN+rVV10, with Löwdin's projections of the states", "program": "our DFT code", "known_error": "In our tests on 61 crystals, our DFT code and VASP agreed within 0.05 eV on a centre and 1 point on a share nine times in ten, but another choice of orbitals often changes a share by 10 to 60% of itself, and typically moves a centre by 0.1 eV, or by 0.3 for an early metal's d and 0.7 for a metal's p."}, "notes": ["Our DFT code projects the states on free atoms' orbitals, made orthogonal by Löwdin's method, and our own script averages over energy, so counts and shares are approximate.", "A shell's centre is the mean energy of the middle 80% of its filled states, over all its element's atoms, and its marks are the means around their 10% and 90% points. Its count includes its share of the bonds, so a formally empty shell has one too.", "Energies are from the valence-band top, and states are counted down to −17 eV. A shell may have gaps between its marks, so its centre is a mean and needn't be a level. Weight in a distant band can pull a mark far out, and the centre too.", "The shares of the highest filled and the lowest empty state are means over any states that are degenerate with them. Those within 0.3 eV can differ, since a flatter band nearby can outweigh that state.", "The rest of the states lies in shells that aren't named, such as most elements' outer s, or in no orbital, as between the atoms.", "These states are calculated without spin–orbit coupling, which would split Se 4p.", "The remaining notes are on the crystal's structure and ground state.", "The gap in r²SCAN+rVV10 is typically 20 to 30% too narrow, by our tests."], "values": {"filled_shells": {"Ge 4s": {"electrons_per_atom": 1.9, "centre_eV": -6.6, "lower_mark_eV": -9.9, "upper_mark_eV": -0.8}, "Ge 4p": {"electrons_per_atom": 1.9, "centre_eV": null, "lower_mark_eV": null, "upper_mark_eV": -1.2}, "Si 3p": {"electrons_per_atom": 2.3, "centre_eV": null, "lower_mark_eV": null, "upper_mark_eV": -2.7}, "Se 4p": {"electrons_per_atom": 4.4, "centre_eV": -2.83, "lower_mark_eV": -6.5, "upper_mark_eV": -0.8}}, "shares_within_0.3_eV_of_the_valence_band_top_percent": {"Se 4p": 70, "Ge 4s": 19, "Ge 4p": 7, "Si 3p": 1, "the rest": 3}, "shares_within_0.3_eV_of_the_conduction_band_bottom_percent": {"Ge 4p": 45, "Se 4p": 23, "Si 3p": 8, "Ge 4s": 2, "the rest": 23}, "shares_of_the_highest_filled_state_percent": {"Se 4p": 65, "Ge 4s": 27, "Ge 4p": 4, "Si 3p": 1, "the rest": 3}, "shares_of_the_lowest_empty_state_percent": {"Ge 4p": 40, "Se 4p": 26, "Si 3p": 7, "the rest": 27}}, "structure": {"cell": {"a": 7.988, "b": 7.311, "c": 12.986, "beta": 107.87}, "sites": [["Ge", "4e", 0.0508, 0.093, 0.352], ["Ge", "4e", 0.4347, 0.6051, 0.1228], ["Si", "4e", 0.3034, 0.7507, 0.8537], ["Se", "4e", 0.1194, 0.7099, 0.9573], ["Se", "4e", 0.237, 0.5181, 0.7322], ["Se", "4e", 0.2553, 0.4756, 0.2669], ["Se", "4e", 0.4093, 0.2198, 0.5456]], "relaxed_in": "r²SCAN+rVV10", "starting_structure": "a guess, made by putting other elements into another crystal's structure, and relaxing or resizing it with learned potentials"}, "ground_state": {"method": "r²SCAN+rVV10", "program": "our DFT code", "energy_above_hull_meV_per_atom": 36, "magnetic_order": "none"}, "notes_on_the_results": {"notes": ["Part of Ge 4p lies far down, among the s bands, which pull its lower mark down to −11.6 eV, and can pull its centre too, which comes out at −3.63 eV, so neither is given as a value.", "Part of Si 3p lies far down, among the s bands, which pull its lower mark down to −13.4 eV, and can pull its centre too, which comes out at −6.59 eV, so neither is given as a value."]}, "run_times": {"this_property": ["Our DFT code, r²SCAN+rVV10 single point with density of states (28 atoms, 48 k-points, 320-point k-mesh for the density of states): 4.5 min on 16 vCPUs (AMD EPYC)."]}}